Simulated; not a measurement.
{"property": "how strain changes a point defect's energies", "host": "rutile GeO2", "formula": "GeO2", "defect": "W on a site of Ge", "symbol": "W_Ge", "method": "Plane-wave PAW DFT, in a supercell of 144 sites with one k-point away from Γ, Gaussian smearing of 0.01 eV and no symmetry, at 0 K and without vibrations, dispersion or spin–orbit coupling. Each charge starts from its own lowest site, structure and spin, which a search of many sites, rebonded shapes and random moves had found in r²SCAN and HSE06, without strain. HSE06 relaxed the atoms to 0.005 eV/Å without strain, and to 0.01 at each strain of the series. DD-r²SCAN and r²SCAN each moved the atoms again, without strain. Each method has its own lattice and elastic constants, and its cutoff's middle is 510 eV in HSE06, 570 eV in DD-r²SCAN and 570 eV in r²SCAN. DD-r²SCAN is a dielectric-dependent global hybrid on r²SCAN, whose 24.9% of exact exchange is the inverse of r²SCAN's optical permittivity. G₀W₀ gives only the slope of the host's gap, on r²SCAN's orbitals and lattice and among 4×4×4 k-points, and warned that its gap or screening isn't converged. Each relaxed cell was searched for lower electronic states, with an open shell's net spin held. A strained one starts from the unstrained structure and magnetic order, so another form may come lower under strain. Dipoles come from the stress less the perfect supercell's, averaged over the defect's own symmetry. Charged formation energies have Kumagai and Oba's correction, with r²SCAN's static permittivity and its slope in the strain. Their dipoles take the band edge's own slope, in place of the program's estimated offset.", "known_error": "Against measurements, and as a share of their mean size, HSE06 missed the volumes of 12 dopants in Si, Ge, GaAs and diamond by 20% on average, the pressure shifts of 16 levels in Si, Ge, GaAs and InP by 19%, and the traceless dipoles of 6 defects in Si and diamond by 26%, with every clear sign right. Most of those levels' shifts are largely the band's own. No other host was checked, and so no oxide or nitride.", "definitions": "Strain and stress are positive in tension. The conventional cell's a lies along x and its b in the plane of x and y, and tensors are listed as xx, yy, zz, yz, xz and xy. The elastic dipole is minus the formation energy's slope in the strain, with the atoms' chemical potentials fixed. The relaxation volume is that energy's slope in the pressure, where 1 Å³ is 6.24 meV/GPa. It's the crystal's change of volume at a fixed number of sites. An atom's listed neighbours are only its nearest, and may leave out bonds that are over about a tenth longer. A charged defect's values depend on where its electrons go, and have the Fermi level tied to the valence band's top unless they name the conduction band. Where a strain splits either edge, dipoles and slopes take its mean, while the series takes the highest valence state and the lowest conduction one. Under biaxial strain the crystal is a film on the named plane with a free face, and under uniaxial stress a bar along the named direction with free sides, both by linear elasticity. The values hold only for the printed form and its copies under the host's symmetry. Any form on an unlike site or along an unlike bond wasn't strained, though it can lie close in energy and have slopes of the other sign.", "notes": ["All the methods share a supercell and k-point that needn't have the host's symmetry. Where an unpaired electron has nearly equal orbitals to choose from, that can pick one or turn the dipole."], "host_crystal": {"space_group": "P4_2/mnm", "a_b_c_Å": {"HSE06": [4.408, 4.408, 2.861], "DD-r²SCAN": [4.369, 4.369, 2.844], "r²SCAN": [4.412, 4.412, 2.87]}, "volume_per_atom_Å3": {"HSE06": 9.27, "DD-r²SCAN": 9.05, "r²SCAN": 9.31}, "bulk_modulus_GPa": {"HSE06": 244, "DD-r²SCAN": 274, "r²SCAN": 241}, "elastic_constants_in_HSE06_GPa": {"C11": 330, "C12": 179, "C13": 183, "C33": 603, "C44": 158, "C66": 261}, "band_gap_eV": {"HSE06": 3.85, "DD-r²SCAN": 5.43, "r²SCAN": 2.5}, "gap_under_pressure_meV_per_GPa": {"HSE06": 52.8, "DD-r²SCAN": 52.1, "r²SCAN": 51.4, "G₀W₀": 64.3}, "dipole_to_add_per_unit_charge_for_the_conduction_band_in_HSE06_eV": [11.6, 11.6, 20.1, 0.0, 0.0, 0.0]}, "states": [{"charge": 2, "net_spin_μB": 0, "structure_in_HSE06": {"point_group_within_0.1_Å": "mmm", "in_words": "One W has 6 O at 1.88 to 1.92 Å, and lies on a site of Ge, which in the perfect crystal has 6 neighbours at a mean 1.88 Å.", "nearest_atoms_Å": ["W 0.00 0.00 0.00", "O -0.86 -0.86 1.44", "O -0.86 -0.86 -1.44", "O 0.86 0.86 -1.44", "O 0.86 0.86 1.44", "O -1.35 1.35 0.00", "O 1.35 -1.35 0.00"]}, "Bader_charges_and_volumes_in_HSE06": "W +3.32 e and 8.2 Å³; the perfect host's Ge +2.64 e and 5.9 Å³; the perfect host's O -1.32 e and 11.0 Å³", "elastic_dipole_eV": {"HSE06": [10.6, 10.6, 12.3, 0.0, 0.0, 5.8], "DD-r²SCAN": [11.5, 11.5, 13.7, 0.0, 0.0, 5.5], "r²SCAN": [10.4, 10.4, 12.4, 0.0, 0.0, 5.3]}, "relaxation_volume_Å3": {"HSE06": 7.1, "DD-r²SCAN": 6.9, "r²SCAN": 7.1}, "relaxation_volume_with_the_Fermi_level_at_the_conduction_band_Å3": {"HSE06": 24.0, "DD-r²SCAN": 23.6, "r²SCAN": 23.6}, "slopes_of_the_formation_energy": {"meV_per_%_of_biaxial_strain": {"(0 0 1)": {"HSE06": -137, "DD-r²SCAN": -145, "r²SCAN": -133}}, "meV_per_%_of_strain_under_uniaxial_stress": {"[1 0 0]": {"HSE06": -38, "DD-r²SCAN": -38, "r²SCAN": -35}}}}, {"charge": 1, "net_spin_μB": 1, "structure_in_HSE06": {"point_group_within_0.04_Å": "mmm", "in_words": "One W has 6 O at 1.92 to 1.94 Å, and lies on a site of Ge, which in the perfect crystal has 6 neighbours at a mean 1.88 Å. The largest moments, in μB, are 0.77 on W.", "nearest_atoms_Å": ["W 0.00 0.00 0.00", "O -1.36 1.36 0.00", "O 1.36 -1.36 0.00", "O -0.86 -0.86 -1.51", "O 0.86 0.86 -1.51", "O -0.86 -0.86 1.51", "O 0.86 0.86 1.51"]}, "Bader_charges_and_volumes_in_HSE06": "W +2.97 e and 9.2 Å³", "elastic_dipole_eV": {"HSE06": [7.5, 7.5, 16.3, 0.0, 0.0, -0.4], "DD-r²SCAN": [8.5, 8.5, 17.9, 0.0, 0.0, -0.7], "r²SCAN": [7.6, 7.6, 16.3, 0.0, 0.0, -0.6]}, "relaxation_volume_Å3": {"HSE06": 5.7, "DD-r²SCAN": 5.9, "r²SCAN": 5.9}, "relaxation_volume_with_the_Fermi_level_at_the_conduction_band_Å3": {"HSE06": 14.2, "DD-r²SCAN": 14.2, "r²SCAN": 14.2}, "slopes_of_the_formation_energy": {"meV_per_%_of_biaxial_strain": {"(0 0 1)": {"HSE06": -50, "DD-r²SCAN": -60, "r²SCAN": -51}}, "meV_per_%_of_strain_under_uniaxial_stress": {"[1 0 0]": {"HSE06": -14, "DD-r²SCAN": -16, "r²SCAN": -14}}}}, {"charge": 0, "net_spin_μB": 2, "structure_in_HSE06": {"point_group_within_0.04_Å": "mmm", "in_words": "One W has 6 O at 1.97 to 1.99 Å, and lies on a site of Ge, which in the perfect crystal has 6 neighbours at a mean 1.88 Å. The largest moments, in μB, are 1.48 on W.", "nearest_atoms_Å": ["W 0.00 0.00 0.00", "O -1.39 1.39 0.00", "O 1.39 -1.39 0.00", "O -0.89 -0.89 -1.55", "O 0.89 0.89 -1.55", "O -0.89 -0.89 1.55", "O 0.89 0.89 1.55"]}, "Bader_charges_and_volumes_in_HSE06": "W +2.58 e and 10.2 Å³", "elastic_dipole_eV": {"HSE06": [9.5, 9.5, 18.2, 0.0, 0.0, -1.3], "DD-r²SCAN": [11.1, 11.1, 19.8, 0.0, 0.0, -1.7], "r²SCAN": [9.7, 9.7, 18.3, 0.0, 0.0, -1.4]}, "relaxation_volume_Å3": {"HSE06": 7.1, "DD-r²SCAN": 7.3, "r²SCAN": 7.4}, "slopes_of_the_formation_energy": {"meV_per_%_of_biaxial_strain": {"(0 0 1)": {"HSE06": -80, "DD-r²SCAN": -100, "r²SCAN": -82}}, "meV_per_%_of_strain_under_uniaxial_stress": {"[1 0 0]": {"HSE06": -22, "DD-r²SCAN": -26, "r²SCAN": -22}}}}], "levels": [{"transition": "(+2/+1)", "above_the_valence_band_eV": {"HSE06": 1.51, "DD-r²SCAN": 1.95, "r²SCAN": 0.76}, "growth_of_its_distance_from_the_valence_band_meV_per_GPa": {"HSE06": -8, "DD-r²SCAN": -7, "r²SCAN": -7}, "growth_of_its_distance_from_the_conduction_band_meV_per_GPa": {"HSE06": 61, "DD-r²SCAN": 59, "r²SCAN": 59}}, {"transition": "(+1/0)", "notes": ["In r²SCAN it lies outside the gap."], "above_the_valence_band_eV": {"HSE06": 3.38, "DD-r²SCAN": 3.89, "r²SCAN": 2.61}, "growth_of_its_distance_from_the_valence_band_meV_per_GPa": {"HSE06": 8, "DD-r²SCAN": 9, "r²SCAN": 9}, "growth_of_its_distance_from_the_conduction_band_meV_per_GPa": {"HSE06": 44, "DD-r²SCAN": 43, "r²SCAN": 43}}], "agreement_of_the_methods": "Each of the defect's volumes and slopes has 3 methods. Of the 15 that aren't close to zero, they agree on every sign, and their range is a median 8% of the largest size. They agree on the order of the charges' volumes.", "series_in_HSE06": {"hydrostatic_pressure": {"volume_change_%": [-1.5, 0.0, 1.5], "pressure_GPa": [3.84, 0.0, -3.49], "band_gap_eV": [4.052, 3.854, 3.665], "charge_+2": {"change_in_formation_energy_meV": [165, 0, -160], "the_same_at_the_conduction_band_meV": [562, 0, -537], "mean_distance_from_W_to_its_6_nearest_O_Å": [1.89, 1.895, 1.901]}, "charge_+1": {"change_in_formation_energy_meV": [134, 0, -127], "the_same_at_the_conduction_band_meV": [333, 0, -316], "mean_distance_from_W_to_its_6_nearest_O_Å": [1.93, 1.936, 1.942]}, "charge_0": {"change_in_formation_energy_meV": [167, 0, -156], "mean_distance_from_W_to_its_6_nearest_O_Å": [1.977, 1.984, 1.991]}, "(+2/+1)_above_the_valence_band_eV": [1.477, 1.507, 1.54], "(+1/0)_above_the_valence_band_eV": [3.412, 3.378, 3.35]}, "biaxial_strain_on_(0 0 1)": {"strain_%": [-2.0, -1.0, 0.0, 1.0, 2.0], "stress_GPa": [-8.97, -4.23, 0.0, 3.73, 6.98], "volume_change_per_unit_strain": 1.39, "band_gap_eV": [4.126, 3.977, 3.854, 3.756, 3.685], "rise_of_the_valence_top_beyond_its_mean_slope_meV": [-15, -4, 0, -4, -15], "charge_+2": {"change_in_formation_energy_meV": [259, 132, 0, -138, -281], "the_same_at_the_conduction_band_meV": [804, 379, 0, -333, -618], "mean_distance_from_W_to_its_6_nearest_O_Å": [1.887, 1.891, 1.895, 1.899, 1.903]}, "charge_+1": {"change_in_formation_energy_meV": [114, 53, 0, -45, -82], "the_same_at_the_conduction_band_meV": [387, 177, 0, -143, -250], "mean_distance_from_W_to_its_6_nearest_O_Å": [1.927, 1.932, 1.936, 1.94, 1.944]}, "charge_0": {"change_in_formation_energy_meV": [203, 91, 0, -68, -114], "mean_distance_from_W_to_its_6_nearest_O_Å": [1.973, 1.979, 1.984, 1.99, 1.994]}, "(+2/+1)_above_the_valence_band_eV": [1.363, 1.429, 1.507, 1.6, 1.706], "(+1/0)_above_the_valence_band_eV": [3.467, 3.416, 3.378, 3.355, 3.346]}, "uniaxial_stress_along_[1 0 0]": {"strain_%": [-1.0, 0.0, 1.0], "stress_GPa": [-2.19, 0.0, 2.19], "volume_change_per_unit_strain": 0.38, "band_gap_eV": [3.891, 3.854, 3.829], "rise_of_the_valence_top_beyond_its_mean_slope_meV": [-7, 0, -6], "charge_+2": {"change_in_formation_energy_meV": [22, 0, -51], "the_same_at_the_conduction_band_meV": [97, 0, -100], "mean_distance_from_W_to_its_6_nearest_O_Å": [1.894, 1.895, 1.897]}, "charge_+1": {"change_in_formation_energy_meV": [7, 0, -20], "the_same_at_the_conduction_band_meV": [44, 0, -44], "mean_distance_from_W_to_its_6_nearest_O_Å": [1.935, 1.936, 1.937]}, "charge_0": {"change_in_formation_energy_meV": [22, 0, -22], "mean_distance_from_W_to_its_6_nearest_O_Å": [1.983, 1.984, 1.986]}, "(+2/+1)_above_the_valence_band_eV": [1.492, 1.507, 1.539], "(+1/0)_above_the_valence_band_eV": [3.393, 3.378, 3.376]}}, "run_times": ["HSE06 relaxation and search for lower states of the perfect supercell, in the DFT code (144 atoms): 21 s on one H200.", "HSE06 relaxation and search for lower states, in the DFT code, 3 runs (144 atoms): 32 to 38 s each on one H100.", "HSE06 relaxations and searches for lower states under strain of the perfect supercell, in the DFT code, 2 runs (144 atoms): 35 to 42 s each on one H200.", "HSE06 relaxations and searches for lower states under strain of the perfect supercell, in the DFT code (144 atoms): 75 s on one H100.", "HSE06 relaxations and searches for lower states under strain, in the DFT code, 3 runs (144 atoms): 168 to 255 s each on one H100.", "DD-r²SCAN relaxation and search for lower states of the perfect supercell, in the DFT code (144 atoms): 28 s on one H200.", "DD-r²SCAN relaxation and search for lower states, in the DFT code, 3 runs (144 atoms): 39 to 62 s each on one H100.", "r²SCAN relaxation and search for lower states of the perfect supercell, in the DFT code (144 atoms): 155 s on 8 vCPUs (Intel Xeon).", "r²SCAN relaxation and search for lower states, in the DFT code, 3 runs (144 atoms): 158 to 381 s each on 8 vCPUs (Intel Xeon)."]}